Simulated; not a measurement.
{"formula": "RaAu2(SO4)4", "space_group": "C2/m", "property": "Bader charges", "method": {"name": "r²SCAN, with Bader's analysis of the density", "program": "our DFT code", "known_error": "In our tests on over 100 crystals, our DFT code's and VASP's mean charges of an element differed by 0.01 e in the median, and by about 0.3 e at most, in perchlorates, where our DFT code's match a calculation with all the electrons."}, "notes": ["Sites are numbered by element in the order of the structure's list, and are given only where an element's atoms differ by 0.05 e or more.", "A Bader charge is not an oxidation state: in a salt it's usually smaller, and in an alloy it also counts how the atoms share the space.", "Our own script averages the atoms' charges, and gives any maximum of the density on a bond between two like atoms of a non-metal or metalloid to those atoms.", "The values leave out spin–orbit coupling.", "The remaining notes are on the crystal's structure and ground state.", "Nearly all the compounds of Ra from which the hull is built are copies of like elements' compounds, so a missing competing phase is likelier than usual.", "In our tests on compounds of Rh, Ir, Pd, Pt or Au with oxygen or a halogen, the gap in r²SCAN was typically 30 to 50% narrower than HSE06's, which may itself be too wide."], "structure": {"cell": {"a": 9.905, "b": 9.169, "c": 9.385, "beta": 112.37}, "sites": [["Ra", "2a", 0, 0, 0], ["Au", "2c", 0, 0, 0.5], ["Au", "2d", 0, 0.5, 0.5], ["S", "8j", 0.1564, 0.2495, 0.7217], ["O", "8j", 0.0216, 0.3484, 0.6604], ["O", "8j", 0.1364, 0.1648, 0.8414], ["O", "8j", 0.1557, 0.1512, 0.5889], ["O", "8j", 0.2111, 0.1668, 0.2362]], "relaxed_in": "r²SCAN", "starting_structure": "a guess, made by putting other elements into another crystal's structure, with its cell estimated from like compounds, by learned potentials and a fit to DFT's volumes"}, "values": {"mean_charges_e": {"Ra": 1.82, "Au": 1.32, "S": 4.04, "O": -1.29}, "charges_of_unlike_sites_e": {"O1": -1.18, "O2": -1.4, "O3": -1.18, "O4": -1.39}, "mean_basin_volumes_Å3": {"Ra": 29.0, "Au": 20.6, "S": 3.7, "O": 16.4}}, "ground_state": {"method": "r²SCAN", "program": "our DFT code", "energy_above_hull_meV_per_atom": 0, "magnetic_order": "none"}, "notes_on_the_results": {"notes": ["The basins leave out 12% of the cell, where the density is under 0.001 electrons per bohr³."]}, "run_times": {"this_property": ["Our DFT code, r²SCAN single point with Bader charges (23 atoms, 96 k-points): 19 s on 16 vCPUs (Intel Xeon)."]}}